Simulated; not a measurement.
{"property": "wetting of a surface by a metal: the energies of its first pseudomorphic layers", "metal": "Rh", "substrate": "Ag(100)", "series": ["Whole layers on Ag(100), by the metal", "Whole layers of Rh, by the substrate"], "slab": "The slab was cut from the bulk crystal, and its lowest 2 atoms are held. Its cell has 9 atoms.", "method": "Plane-wave PAW DFT, with a dipole correction, a 17×17 k-mesh and 0.15 eV of Gaussian smearing, from which the energies are extrapolated to none. r²SCAN+rVV10 (cutoff 450 eV) chose the structures. PBEsol (420 eV), rev-vdW-DF2 (420 eV) and RPBE (420 eV) relaxed those again wherever they give a value, with no wider search. Each of these has its own lattice constant. In the DFT code each final energy had a search for lower electronic states with collinear spins, which doesn't try every magnetic order. There is no spin–orbit, zero-point or thermal term, and no vibrations were calculated. The free atom is in each method's lowest state, which needn't be the real atom's.", "search": "Each layer has one atom in the face's smallest cell. It was relaxed from each deep hollow of the best stack so far. Each method then relaxed the best again from a shifted start with no symmetry, while the other places may be saddles. The buried layer began as the first, with its atom and the substrate's top one swapped. The face's smallest cell allows nothing with a longer period, such as a slightly denser or looser layer, a dislocation, a ripple, or an alloy or antiferromagnetic order within a layer, any of which could lie lower. The clean face is unreconstructed too, which favours wetting where the real one reconstructs.", "definitions": "A layer's energy is the best stack's with it less the best without it, for each atom, over the unstrained bulk metal. If the first is negative, a whole layer is lower than large islands on this bare surface, so the metal wets it in equilibrium. If it's positive, this pseudomorphic layer alone doesn't wet.", "known_errors": "This method missed our own mark against measurements. In r²SCAN+rVV10 the first layer's sign gave the observed growth in 29 of 35 pairs, and wrongly said 'wets' in 1 and 'does not wet' in 5, while guessing that metals alone are wetted gets 29. Most of the latter misses are cobalt's. Real growth needn't be in equilibrium, and no nitride or carbide was among those pairs. On twelve of their own faces, metals' layers, which should be zero, were within 0.04 eV of it (about 1% of their cohesive energies). The smallest cell can hold a layer that isn't stable. Growing a stack layer by layer can miss a lower one. ", "layers'_energies_over_the_bulk_metal_eV": {"layer 1": {"r²SCAN+rVV10": 1.32, "PBEsol": 1.43, "rev-vdW-DF2": 1.38, "RPBE": 1.34}, "layer 2": {"r²SCAN+rVV10": -0.12, "PBEsol": -0.15, "rev-vdW-DF2": -0.12, "RPBE": -0.09}, "layer 3": {"r²SCAN+rVV10": 0.23, "PBEsol": 0.15, "rev-vdW-DF2": 0.15, "RPBE": 0.18}}, "agreement_on_the_sign": {"layer 1": "all 4 methods agree", "layer 2": "all 4 methods agree", "layer 3": "all 4 methods agree"}, "first_layer's_change_of_the_surface_energy_J_per_m2": {"r²SCAN+rVV10": 2.54, "PBEsol": 2.8, "rev-vdW-DF2": 2.63, "RPBE": 2.43}, "first_layer's_binding_against_free_atoms_eV": {"r²SCAN+rVV10": 4.47, "PBEsol": 5.24, "rev-vdW-DF2": 4.73, "RPBE": 3.64}, "first_layer_buried_under_the_substrate's_top_layer_over_lying_on_it_eV": {"r²SCAN+rVV10": -0.58, "PBEsol": -0.65, "rev-vdW-DF2": -0.62, "RPBE": -0.6}, "free_atom's_unpaired_electrons": {"r²SCAN+rVV10": 3.0, "PBEsol": 3.0, "rev-vdW-DF2": 3.0, "RPBE": 3.0}, "bulk_metal_cohesive_energy_eV": {"r²SCAN+rVV10": 5.79, "PBEsol": 6.68, "rev-vdW-DF2": 6.11, "RPBE": 4.99}, "in_r²SCAN+rVV10": {"surface_cell_ang": [[2.883, 0.0], [0.0, 2.883]], "bulk_metal": "fcc, with a = 3.788 Å", "principal_strains_of_the_layers_percent": {"against its own fcc (100)": [7.6, 7.6], "against bcc (100) at the same volume per atom": [-4.1, -4.1]}, "clean_slab": {"work_function_eV": 4.29}, "with 1 layer": {"neighbours_beneath_from_the_first_layer_up": ["4 Ag at 2.79 Å, and straight above Ag at a depth of 3.95 Å"], "bader_charges_from_the_first_layer_up_e": [-0.06], "Hirshfeld_moments_from_the_first_layer_up_muB": [1.17], "top_layer's_d_band_centre_within_-10_to_8_eV_of_the_Fermi_level_eV": -1.3, "work_function_eV": 5.14, "atoms_ang": ["Ag 0.000 0.000 2.000", "Ag 1.441 1.441 4.038", "Ag 0.000 0.000 6.086", "Ag 1.441 1.441 8.134", "Ag 0.000 0.000 10.176", "Ag 1.441 1.441 12.218", "Ag 0.000 0.000 14.260", "Ag 1.441 1.441 16.298", "Ag 0.000 0.000 18.332", "Rh 1.441 1.441 20.244"]}, "with 2 layers": {"neighbours_beneath_from_the_first_layer_up": ["4 Ag at 2.85 Å, and straight above Ag at a depth of 4.02 Å", "4 Rh at 2.59 Å, and straight above Ag at a depth of 3.58 Å"], "bader_charges_from_the_first_layer_up_e": [-0.01, -0.01], "Hirshfeld_moments_from_the_first_layer_up_muB": [1.16, 1.49], "top_layer's_d_band_centre_within_-10_to_8_eV_of_the_Fermi_level_eV": -1.81, "work_function_eV": 4.51, "atoms_ang": ["Ag 0.000 0.000 2.000", "Ag 1.441 1.441 4.038", "Ag 0.000 0.000 6.088", "Ag 1.441 1.441 8.136", "Ag 0.000 0.000 10.181", "Ag 1.441 1.441 12.226", "Ag 0.000 0.000 14.270", "Ag 1.442 1.442 16.311", "Ag 0.000 0.000 18.339", "Rh 1.442 1.442 20.333", "Rh 2.883 2.883 21.924"]}, "with 3 layers": {"neighbours_beneath_from_the_first_layer_up": ["1 Ag at 2.82 Å and 3 Ag at 2.83 Å, and straight above Ag at a depth of 3.98 Å", "4 Rh at 2.64 Å, and straight above Ag at a depth of 3.63 Å", "4 Rh at 2.62 Å, and straight above Rh at a depth of 3.33 Å"], "bader_charges_from_the_first_layer_up_e": [-0.07, 0.08, -0.05], "Hirshfeld_moments_from_the_first_layer_up_muB": [-0.11, 0.34, 0.51], "top_layer's_d_band_centre_within_-10_to_8_eV_of_the_Fermi_level_eV": -1.53, "work_function_eV": 4.93, "atoms_ang": ["Ag 0.000 0.000 2.000", "Ag 1.441 1.441 4.038", "Ag 0.000 0.000 6.087", "Ag 1.441 1.441 8.134", "Ag -0.001 -0.001 10.177", "Ag 1.440 1.440 12.219", "Ag -0.001 -0.001 14.262", "Ag 1.440 1.440 16.300", "Ag -0.002 -0.002 18.320", "Rh 1.440 1.440 20.275", "Rh 2.881 2.881 21.951", "Rh 4.322 4.322 23.604"]}, "with the buried layer": {"top_atoms_ang": ["Ag 0.000 0.000 14.260", "Ag 1.441 1.441 16.284", "Rh 0.000 0.000 18.201", "Ag 1.441 1.441 20.086"]}}, "run_times": ["r²SCAN+rVV10 relaxation of a bulk metal in the DFT code, 2 runs (1 atoms): 8 to 9 s each on 8 vCPUs (AMD EPYC).", "r²SCAN+rVV10 relaxation of a clean slab (9 atoms): 79 s on 16 vCPUs (AMD EPYC).", "r²SCAN+rVV10 relaxation of whole layers, with the search for lower states, in the DFT code, 4 runs (10 to 12 atoms): 311 to 354 s each on 8 vCPUs (AMD EPYC).", "r²SCAN+rVV10 relaxation of whole layers from a shifted start, with no symmetry, in the DFT code, 8 runs (10 to 12 atoms): 109 to 355 s each on 8 vCPUs (AMD EPYC, Intel Xeon).", "PBEsol relaxation of a bulk metal in the DFT code, 2 runs (1 atoms): 8 s each on 8 vCPUs (AMD EPYC).", "PBEsol relaxation of a clean slab (9 atoms): 8 s on 16 vCPUs (AMD EPYC).", "PBEsol relaxation of whole layers, with the search for lower states, in the DFT code, 4 runs (10 to 12 atoms): 62 to 95 s each on 8 vCPUs (AMD EPYC).", "PBEsol relaxation of whole layers from a shifted start, with no symmetry, in the DFT code, 4 runs (10 to 12 atoms): 62 to 89 s each on 8 vCPUs (AMD EPYC).", "rev-vdW-DF2 relaxation of a bulk metal in the DFT code, 2 runs (1 atoms): 6 to 8 s each on 8 vCPUs (AMD EPYC).", "rev-vdW-DF2 relaxation of a clean slab (9 atoms): 9 s on 16 vCPUs (AMD EPYC).", "rev-vdW-DF2 relaxation of whole layers, with the search for lower states, in the DFT code, 4 runs (10 to 12 atoms): 70 to 148 s each on 8 vCPUs (AMD EPYC).", "rev-vdW-DF2 relaxation of whole layers from a shifted start, with no symmetry, in the DFT code, 4 runs (10 to 12 atoms): 54 to 116 s each on 8 vCPUs (AMD EPYC).", "RPBE relaxation of a bulk metal in the DFT code, 2 runs (1 atoms): 8 s each on 8 vCPUs (AMD EPYC).", "RPBE relaxation of a clean slab (9 atoms): 9 s on 16 vCPUs (AMD EPYC).", "RPBE relaxation of whole layers, with the search for lower states, in the DFT code, 4 runs (10 to 12 atoms): 75 to 272 s each on 8 vCPUs (AMD EPYC).", "RPBE relaxation of whole layers from a shifted start, with no symmetry, in the DFT code, 4 runs (10 to 12 atoms): 61 to 127 s each on 8 vCPUs (AMD EPYC).", "r²SCAN+rVV10 single point of a clean slab, with the search for lower states, in the DFT code (9 atoms): 64 s on 16 vCPUs (AMD EPYC).", "r²SCAN+rVV10 states of a free atom in the DFT code (1 atoms): 35 s on 8 vCPUs (AMD EPYC).", "PBEsol single point of a clean slab, with the search for lower states, in the DFT code (9 atoms): 35 s on 16 vCPUs (AMD EPYC).", "PBEsol states of a free atom in the DFT code (1 atoms): 15 s on 8 vCPUs (AMD EPYC).", "rev-vdW-DF2 single point of a clean slab, with the search for lower states, in the DFT code (9 atoms): 39 s on 16 vCPUs (AMD EPYC).", "rev-vdW-DF2 states of a free atom in the DFT code (1 atoms): 26 s on 8 vCPUs (AMD EPYC).", "RPBE single point of a clean slab, with the search for lower states, in the DFT code (9 atoms): 39 s on 16 vCPUs (AMD EPYC).", "RPBE states of a free atom in the DFT code (1 atoms): 13 s on 8 vCPUs (AMD EPYC)."]}